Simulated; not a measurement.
{"series": "On amorphous SiO₂ with 1.4 free OH per nm², a reagent converts the oxide: one Si atom leaves with CH₃ ligands, and the rest of the reagent stays", "what_changes": "the reagent", "about": "These values are gathered from the members' own records, and the series may have further members that aren't given here. A pair of members is compared in the methods that have both. The methods disagree on it if two put it in opposite orders, each by more than any stated margin, and it's otherwise too close to tell if one is within that margin. Signs are counted likewise. A percentage is null where the mean size is within the margin. Agreement between methods doesn't show that they're right.", "quantities": [{"quantity": "the energy of the conversion, in eV", "methods_and_checks": ["A model of a step in thermal atomic layer etching. Materials and reagents are varied systematically, so this pair needn't be a known or workable etch. Each value is the energy of its equation's right side less the left, so a large positive one is a very unfavourable step. What isn't in square brackets is a gas. Each gas is the one written molecule, though some would condense or form dimers, as those of Al and Ga do strongly. A conversion counts from the free reagent and the bare surface, so it includes the binding of all that stays. The merely adsorbed reagent may lie far lower, so a negative value doesn't show that the oxide is etched. Plane-wave PAW DFT, with no zero-point terms. Learned potentials proposed the structures, r²SCAN+rVV10 converged them, and any other method is a single point on those. RPBE has no dispersion term, so can put a state that dispersion binds, as it does a large adsorbed molecule, far too high. This sort of step hasn't been checked against measurements on surfaces. With two or more ligands on the atom, one search alone can miss a far lower form. "], "members": [{"member": "Al(CH₃)₃", "note": "[surface] + 2 Al(CH₃)₃ → [converted surface, 2 CH₃] + Si(CH₃)₄. In the converted surface, 1 of the surface's own O has changed site. That state's energy includes this, on which the methods can differ much. By a learned potential, the surface with 2 Al in place of its Si atom, and 2 CH₃ adsorbed is metastable by about 2.1 eV. The reacting Si is in a strained three-membered ring, so it's probably more reactive than most of a silica surface. The whole face can rebuild to a lower form. Its own record lists a doubt.", "r²SCAN+rVV10": -5.16, "HSE06-D3(BJ)": -5.12, "rev-vdW-DF2": -4.69, "RPBE": -3.65, "ωB97M-V": -4.94}, {"member": "B(CH₃)₃", "note": "[surface] + 2 B(CH₃)₃ → [converted surface, 2 CH₃] + Si(CH₃)₄. In the converted surface, 1 of the surface's own O has changed site. That state's energy includes this, on which the methods can differ much. By a learned potential, the surface with 2 B in place of its Si atom, and 2 CH₃ adsorbed is metastable by about 0.5 eV. The reacting Si is in a strained three-membered ring, so it's probably more reactive than most of a silica surface. The whole face can rebuild to a lower form. Its own record lists a doubt.", "r²SCAN+rVV10": -2.38, "HSE06-D3(BJ)": -2.5, "rev-vdW-DF2": -2.31, "RPBE": -1.74, "ωB97M-V": -2.36}, {"member": "Ga(CH₃)₃", "note": "[surface] + 2 Ga(CH₃)₃ → [converted surface, 2 CH₃] + Si(CH₃)₄. In the converted surface, 1 of the surface's own O has changed site. That state's energy includes this, on which the methods can differ much. By a learned potential, the surface with 2 Ga in place of its Si atom, and 2 CH₃ adsorbed is metastable by about 0.7 eV. The reacting Si is in a strained three-membered ring, so it's probably more reactive than most of a silica surface. The whole face can rebuild to a lower form. Its own record lists a doubt.", "r²SCAN+rVV10": -1.88, "HSE06-D3(BJ)": -1.88, "rev-vdW-DF2": -1.54, "RPBE": -0.45, "ωB97M-V": -1.69}, {"member": "In(CH₃)₃", "note": "[surface] + 2 In(CH₃)₃ → [converted surface, 2 CH₃] + Si(CH₃)₄. By a learned potential, the surface with 2 In in place of its Si atom, and 2 CH₃ adsorbed is metastable by about 0.8 eV. The reacting Si is in a strained three-membered ring, so it's probably more reactive than most of a silica surface. The whole face can rebuild to a lower form. Its own record lists a doubt.", "r²SCAN+rVV10": -2.05, "HSE06-D3(BJ)": -1.88, "rev-vdW-DF2": -1.7, "RPBE": -0.53, "ωB97M-V": -1.76}, {"member": "Zn(CH₃)₂", "note": "[surface] + 2 Zn(CH₃)₂ → [converted surface] + Si(CH₃)₄. The reacting Si is in a strained three-membered ring, so it's probably more reactive than most of a silica surface. The whole face can rebuild to a lower form. Its own record lists a doubt.", "r²SCAN+rVV10": -0.33, "HSE06-D3(BJ)": -0.31, "rev-vdW-DF2": 0.13, "RPBE": 0.95, "ωB97M-V": -0.24}], "agreement": {"margin": 0.03, "all methods but RPBE": {"on_each_member's_sign": {"agree": 4, "disagree": 1}, "on_each_pair's_order": {"agree": 9, "disagree": 0, "too_close_to_tell": 1}}, "all methods": {"on_each_member's_sign": {"agree": 4, "disagree": 1}, "on_each_pair's_order": {"agree": 9, "disagree": 0, "too_close_to_tell": 1}}, "HSE06-D3(BJ) against r²SCAN+rVV10": {"on_each_member's_sign": {"agree": 5, "disagree": 0}, "on_each_pair's_order": {"agree": 9, "disagree": 0, "too_close_to_tell": 1}, "mean_difference": 0.022, "mean_absolute_difference_as_percent_of_the_mean_size": 3.0, "mean_absolute_difference_in_changes_between_members_as_percent_of_their_mean_size": 6.1}, "rev-vdW-DF2 against r²SCAN+rVV10": {"on_each_member's_sign": {"agree": 4, "disagree": 1}, "on_each_pair's_order": {"agree": 10, "disagree": 0}, "mean_difference": 0.338, "mean_absolute_difference_as_percent_of_the_mean_size": 14.3, "mean_absolute_difference_in_changes_between_members_as_percent_of_their_mean_size": 9.1}, "ωB97M-V against r²SCAN+rVV10": {"on_each_member's_sign": {"agree": 5, "disagree": 0}, "on_each_pair's_order": {"agree": 10, "disagree": 0}, "mean_difference": 0.162, "mean_absolute_difference_as_percent_of_the_mean_size": 6.9, "mean_absolute_difference_in_changes_between_members_as_percent_of_their_mean_size": 6.6}, "RPBE against r²SCAN+rVV10": {"on_each_member's_sign": {"agree": 4, "disagree": 1}, "on_each_pair's_order": {"agree": 10, "disagree": 0}, "mean_difference": 1.28, "mean_absolute_difference_as_percent_of_the_mean_size": 54.1, "mean_absolute_difference_in_changes_between_members_as_percent_of_their_mean_size": 19.6}}}]}